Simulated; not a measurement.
{"property": "cleavage with guests", "host": "Si", "host_structure": "diamond-cubic", "plane": "(1 1 0)", "guest": "H between sites", "coverage": "1.19 per nm², which is 1 in 4 of the plane's own cells", "series": ["The cleavage of diamond-cubic Si on (1 1 0), with guests between sites, 1 in 4 cells", "The cleavage of diamond-cubic Si on (1 1 0), with H between sites"], "definition": "The guests lie in an ordered sheet at the cut. The work of separation is the energy to part the crystal at a cut, per unit area, and so is the sum of the two new faces' energies. The rigid one moves the two sides apart with no atom relaxed, and the traction is its slope with the opening. The relaxed work's change for each guest is the guest's energy on the new face less that in the crystal, which is the segregation energy in Rice and Wang's theory of embrittlement. A negative one weakens the crystal. The number of guests is fixed, as in a fast fracture, and every cell is neutral. The relaxed work takes them from their lowest form in the crystal to their lowest on a face, and the rigid one parts the crystal as it has relaxed around them. The rigid values are those of one cut. The cut one layer further along, or one that leaves the guests on the other half, can be weaker. Other defects of the same atoms in the crystal, such as a guest on a host atom's site, with that atom pushed out, weren't searched, and may be lower. The z axis is the plane's normal, so a slab's upper face is (1 1 0).", "method": "r²SCAN in VASP 6.6.1 (a patched build), on 72 sites that are 17.3 Å thick, in a cell of 9.42 × 9.42 Å at 71°, with about 12.5 Å of vacuum once they're apart. The learned potential PET-MAD ranked the plane's cuts, of which r²SCAN's lowest was taken, and searched the clean faces for a reconstruction in this cell. It then relaxed the guest from a grid over the faces and from just under them, and from the crystal's empty spheres and bonds near the cut, in 345 relaxations. r²SCAN relaxed the lowest forms, and every value and structure here is DFT's. In the crystal the plane's lattice and the cell's lean were held, and its height relaxed on the coarser mesh, so the traction at no opening isn't quite zero. Moments were tried with the guest in the crystal and on a face. Proposed forms in which a layer peels off, or a whole dense plane of a clean face slides onto other sites, were left out, since in a metastable crystal they begin another phase. The slab's middle, with 24 of its atoms, was held as in the crystal. The rest was relaxed on 8 k-points, and the energy is on 15 k-points, with Gaussian smearing of 0.1 eV and, where its faces differ, a dipole correction. A relaxation had that only if the slab has a gap and its two vacuum levels differ by over 1 eV. The closed cell has the same points in the plane, and its cut was opened by lengthening its third vector, with fewer points along that as it opens. All values are from plane waves to 600 eV and the PAW datasets Si and H_GW. Stresses were corrected for the basis's Pulay stress. Moments, parallel on each face, were tried on the atoms that lose bonds, in the rigid cut and in any low slab with a gap under 0.6 eV. A magnetic state is given if it's over 4 meV lower, so where moments are just setting in, a traction can be too high by a few per cent of the peak. PBEsol and r²SCAN+rVV10 repeated the key energies, and the traction at r²SCAN's peak, as single points on its structures, strained to their own lattices, but for r²SCAN+rVV10, which is on r²SCAN's. HSE06 repeated the relaxed work on the unstrained structures and 3 k-points, with r²SCAN's change to the finer mesh added. The other functionals had the starting moments of r²SCAN's magnetic states, and tried no others. But where the guest's odd electron had no moment, HSE06 was also run with the cell's moment held at 1 μB, and the lower state is given. Holding it raised the closed cell by 0.02 eV and raised the slab by 0.10 eV. Bader's charges are from critic2. Its grid moves them by up to 0.03 e among the perfect crystal's like atoms, whose mean is given. In Si's buckled faces they make the raised atoms positive, though those are usually held to take the electrons, so they aren't a measure of how the dangling bonds are filled. Neighbours are listed out to 2.87 Å, or to 1.22 times the nearest one's distance if that is more, and gaps are those on the k-mesh. There is no spin–orbit coupling, zero-point motion or temperature.", "known_errors": "Values of this sort haven't been checked against measurements. In a few tests, a finer k-mesh, a thicker slab or single points in a second code, our DFT code, moved a guest's change in the relaxed work by about 0.01 eV, or under 1% of its cell's work. A harder search of 9 random cases moved none by over 0.01 eV. Those forms are included, but a face, or a guest on a site, may have a lower one too. The changes in the rigid work and the traction depend far more on the guest's form, and on how it lies to the cut: with N in AlN, two equally low forms give the first as 0.0 and −1.0 eV. ", "doubts": ["Some of these results are doubtful; see the notes after them."], "change_in_the_relaxed_work_eV_per_guest": {"r2SCAN": -2.59, "PBEsol": -2.23, "r2SCAN+rVV10": -2.58, "HSE06": -2.84}, "agreement_on_that_change": "The methods agree on the sign. They span 0.61 eV, or 24% of their mean size.", "change_in_the_relaxed_work_percent": {"r2SCAN": -14.3, "PBEsol": -13.3, "r2SCAN+rVV10": -13.2, "HSE06": -15.6}, "change_in_the_rigid_work_eV_per_guest": {"r2SCAN": -2.53, "PBEsol": -2.3, "r2SCAN+rVV10": -2.54}, "change_in_the_peak_traction_percent": {"r2SCAN": -10.8, "PBEsol": -9.6, "r2SCAN+rVV10": -10.5}, "agreement_on_the_traction's_change": "The methods agree on the sign. They span 1.2 percentage points, or 12% of their mean size.", "relaxed_work_of_separation_J_per_m2": {"with_guests": {"r2SCAN": 2.97, "PBEsol": 2.79, "r2SCAN+rVV10": 3.24, "HSE06": 2.95}, "clean": {"r2SCAN": 3.47, "PBEsol": 3.22, "r2SCAN+rVV10": 3.73, "HSE06": 3.5}}, "peak_traction_GPa": {"with_guests": {"r2SCAN": 22.8, "PBEsol": 22.1, "r2SCAN+rVV10": 23.3}, "clean": {"r2SCAN": 25.6, "PBEsol": 24.4, "r2SCAN+rVV10": 26.0}}, "cut": {"bonds_broken_in_the_cell": "8 Si–Si of 2.36 Å", "outermost_atoms": "8 Si on both faces", "gap_between_its_atomic_planes_ang": 1.92}, "perfect_crystal_r2SCAN": {"space_group": "Fd-3m (227)", "conventional_cell_to_which_the_indices_refer": {"a_ang": 5.44}, "gap_eV": 0.8, "atoms": [{"element": "Si", "neighbours_ang": "4 Si at 2.356", "bader_charge_e": 0.0}]}, "guest_in_the_crystal_r2SCAN": {"distance_from_the_cut's_middle_ang": 0.01, "neighbours_ang": "2 Si at 1.619", "bader_charge_e": -0.7, "expansion_along_the_normal_ang": 0.07, "gap_eV": 0.0, "starts_on_the_coarser_mesh": [{"start": "one of the search's", "energy_eV": 0.02, "distance_from_the_cut's_middle_ang": 0.01, "neighbours_ang": "2 Si at 1.611"}, {"start": "one of the search's", "energy_eV": 0.28, "distance_from_the_cut's_middle_ang": 0.57, "neighbours_ang": "1 Si at 1.617, 3 Si at 2.550, 3 Si at 2.572"}, {"start": "one of the search's", "energy_eV": 0.29, "distance_from_the_cut's_middle_ang": 1.78, "neighbours_ang": "1 Si at 1.630, 1 Si at 2.270, 1 Si at 2.303, 1 Si at 2.507, 1 Si at 2.535, 1 Si at 2.835, 1 Si at 2.860"}, {"start": "a trial of moments on every atom", "ended": "as the one given"}, {"start": "a trial of moments on every atom", "energy_eV": 0.18, "distance_from_the_cut's_middle_ang": 0.51, "neighbours_ang": "1 Si at 1.639, 3 Si at 2.508, 3 Si at 2.603", "moment_muB": 0.14}, {"start": "a trial of moments on every atom", "energy_eV": 0.18, "distance_from_the_cut's_middle_ang": 1.43, "neighbours_ang": "1 Si at 1.636, 1 Si at 2.487, 1 Si at 2.512, 1 Si at 2.522, 1 Si at 2.587, 1 Si at 2.609, 1 Si at 2.620", "moment_muB": 0.14}, {"start": "the largest empty sphere, with a moment", "energy_eV": 0.36, "distance_from_the_cut's_middle_ang": 0.96, "neighbours_ang": "4 Si at 2.332, 6 Si at 2.734", "moment_muB": 0.23}, {"start": "a shake of the best", "energy_eV": 0.0}], "structure": {"cell_ang": [[7.693, -5.44, 0.0], [7.693, 5.44, 0.0], [-1.923, -2.72, 17.375]], "atoms_ang": ["Si 3.833 5.458 0.956", "Si 1.966 1.451 0.990", "Si 5.739 8.222 2.918", "Si 3.849 4.136 2.906", "Si 7.681 10.913 4.815", "Si 5.761 6.841 4.830", "Si 9.605 13.626 6.746", "Si 7.681 9.552 6.743", "Si 11.527 16.337 8.672", "Si 9.605 12.259 8.668", "Si 13.450 19.053 10.568", "Si 11.530 14.966 10.591", "Si 15.374 21.764 12.539", "Si 13.451 17.682 12.477", "Si 17.313 24.464 14.441", "Si 15.381 20.407 14.468", "Si 19.225 27.218 16.393", "Si 17.297 23.141 16.391", "Si 7.678 5.720 1.304", "Si 5.762 1.381 0.952", "Si 9.624 8.222 2.919", "Si 7.681 4.099 2.969", "Si 11.534 10.926 4.832", "Si 9.603 6.841 4.830", "Si 13.453 13.631 6.757", "Si 11.529 9.549 6.747", "Si 15.374 16.341 8.671", "Si 13.452 12.257 8.675", "Si 17.298 19.049 10.599", "Si 15.374 14.968 10.589", "Si 19.223 21.758 12.516", "Si 17.293 17.673 12.514", "Si 21.145 24.499 14.375", "Si 19.203 20.378 14.428", "Si 23.063 27.218 16.395", "Si 21.148 22.880 16.042", "Si 11.528 5.459 0.956", "Si 9.601 1.381 0.953", "Si 13.445 8.191 2.878", "Si 11.514 4.135 2.905", "Si 15.375 10.916 4.867", "Si 13.452 6.835 4.807", "Si 17.296 13.632 6.755", "Si 15.376 9.546 6.776", "Si 19.221 16.339 8.678", "Si 17.300 12.261 8.674", "Si 21.145 19.047 10.603", "Si 19.222 14.973 10.600", "Si 23.065 21.758 12.516", "Si 21.146 17.686 12.531", "Si 24.978 24.464 14.440", "Si 23.087 20.378 14.428", "Si 26.860 27.150 16.357", "Si 24.993 23.141 16.390", "Si 15.374 5.459 0.953", "Si 13.395 1.451 0.989", "Si 17.303 8.191 2.881", "Si 15.374 4.116 2.889", "Si 19.213 10.925 4.830", "Si 17.297 6.835 4.813", "Si 21.145 13.628 6.736", "Si 19.220 9.547 6.744", "Si 23.069 16.341 8.695", "Si 21.144 12.257 8.650", "Si 24.993 19.051 10.602", "Si 23.068 14.971 10.610", "Si 26.916 21.764 12.533", "Si 25.000 17.674 12.516", "Si 28.838 24.483 14.457", "Si 26.910 20.408 14.465", "Si 30.817 27.149 16.357", "Si 28.839 23.141 16.394", "H 7.687 4.790 -0.022"]}}, "guest_on_a_face_r2SCAN": {"face": "upper", "height_over_the_host's_outermost_atom_ang": 0.86, "neighbours_ang": "1 Si at 1.489", "bader_charge_e": -0.61, "slab_gap_eV": 0.0, "work_function_eV": {"upper_face": 4.79, "lower_face": 5.17}, "starts_on_the_coarser_mesh": [{"start": "one of the search's", "energy_eV": 0.23, "face": "upper", "height_over_the_host's_outermost_atom_ang": 0.92, "neighbours_ang": "1 Si at 1.488"}, {"start": "one of the search's", "energy_eV": 0.2, "face": "upper", "height_over_the_host's_outermost_atom_ang": 0.89, "neighbours_ang": "1 Si at 1.489"}, {"start": "one of the search's", "energy_eV": 0.02, "face": "upper", "height_over_the_host's_outermost_atom_ang": 0.86, "neighbours_ang": "1 Si at 1.489"}, {"start": "one of the search's", "energy_eV": 0.17, "face": "upper", "height_over_the_host's_outermost_atom_ang": 0.81, "neighbours_ang": "1 Si at 1.494"}, {"start": "a trial of moments", "energy_eV": 0.11, "face": "upper", "height_over_the_host's_outermost_atom_ang": 0.92, "neighbours_ang": "1 Si at 1.487", "moment_muB": 0.0}, {"start": "a trial of moments", "energy_eV": 0.09, "face": "upper", "height_over_the_host's_outermost_atom_ang": 0.92, "neighbours_ang": "1 Si at 1.490", "moment_muB": 0.0}, {"start": "a trial of moments", "ended": "as the one given"}, {"start": "a trial of moments on every atom", "energy_eV": 0.0}, {"start": "a trial of moments", "energy_eV": 0.12, "face": "upper", "height_over_the_host's_outermost_atom_ang": 0.81, "neighbours_ang": "1 Si at 1.494", "moment_muB": 0.0}, {"start": "a shake of the best", "energy_eV": 0.0}], "structure": {"cell_ang": [[7.693, -5.44, 0.0], [7.693, 5.44, 0.0], [0.0, 0.0, 27.9]], "atoms_ang": ["Si 3.845 5.844 6.766", "Si 1.921 1.515 6.063", "Si 5.768 8.136 8.125", "Si 3.845 4.036 8.191", "Si 7.691 10.892 10.102", "Si 5.768 6.813 10.082", "Si 9.615 13.600 12.020", "Si 7.691 9.520 12.020", "Si 11.538 16.320 13.943", "Si 9.615 12.240 13.943", "Si 13.461 19.040 15.867", "Si 11.538 14.960 15.867", "Si 15.379 21.743 17.810", "Si 13.476 17.671 17.778", "Si 17.293 24.502 19.696", "Si 15.388 20.448 19.784", "Si 19.231 27.027 21.845", "Si 17.160 22.768 21.212", "Si 7.691 5.844 6.766", "Si 5.768 1.515 6.063", "Si 9.615 8.136 8.125", "Si 7.691 4.036 8.190", "Si 11.538 10.892 10.102", "Si 9.615 6.814 10.083", "Si 13.461 13.600 12.020", "Si 11.538 9.520 12.020", "Si 15.385 16.320 13.943", "Si 13.461 12.240 13.943", "Si 17.308 19.040 15.867", "Si 15.385 14.960 15.867", "Si 19.231 21.768 17.787", "Si 17.312 17.663 17.785", "Si 21.170 24.502 19.696", "Si 19.231 20.369 19.676", "Si 23.026 26.977 21.928", "Si 21.303 22.768 21.212", "Si 11.538 5.845 6.766", "Si 9.615 1.515 6.063", "Si 13.461 8.136 8.125", "Si 11.538 4.036 8.190", "Si 15.385 10.892 10.102", "Si 13.461 6.814 10.083", "Si 17.308 13.600 12.020", "Si 15.385 9.520 12.020", "Si 19.231 16.320 13.943", "Si 17.308 12.240 13.943", "Si 21.155 19.040 15.867", "Si 19.231 14.960 15.867", "Si 23.083 21.743 17.810", "Si 21.151 17.663 17.785", "Si 24.978 24.497 19.711", "Si 23.074 20.448 19.784", "Si 26.925 27.213 21.599", "Si 25.003 22.684 21.144", "Si 15.385 5.844 6.766", "Si 13.461 1.515 6.063", "Si 17.308 8.136 8.125", "Si 15.385 4.036 8.190", "Si 19.231 10.892 10.102", "Si 17.308 6.813 10.082", "Si 21.155 13.600 12.020", "Si 19.231 9.520 12.020", "Si 23.078 16.320 13.943", "Si 21.155 12.240 13.943", "Si 25.001 19.040 15.867", "Si 23.078 14.960 15.867", "Si 26.925 21.728 17.824", "Si 24.987 17.671 17.778", "Si 28.871 24.497 19.711", "Si 26.925 20.398 19.790", "Si 30.823 26.977 21.928", "Si 28.846 22.684 21.144", "H 3.845 -0.881 22.790"]}}, "clean_slab_r2SCAN": {"slab_gap_eV": 0.0, "work_function_eV": 5.16, "largest_move_from_the_crystal's_sites_ang": 0.65}, "rigid_opening_with_guests_r2SCAN": {"columns": ["opening_ang", "energy_J_per_m2", "traction_GPa", "gap_eV", "largest_moment_muB"], "rows": ["0 | 0.0 | -0.02 | 0.0 | –", "0.25 | 0.223 | 15.8 | 0.0 | 0.11", "0.45 | 0.6 | 21.2 | 0.04 | 0.15", "0.65 | 1.045 | 22.8 | 0.12 | 0.17", "0.69 | 1.136 | 22.8 | 0.13 | 0.17", "0.9 | 1.609 | 21.9 | 0.12 | 0.18", "1.4 | 2.563 | 14.6 | 0.0 | 0.17", "2.2 | 3.205 | 2.16 | 0.19 | 0.26", "apart | 3.413 | – | 0.0 | 0.26"]}, "rigid_opening_clean_r2SCAN": {"columns": ["opening_ang", "energy_J_per_m2", "traction_GPa", "gap_eV", "largest_moment_muB"], "rows": ["0 | 0.0 | 0.0 | 0.82 | –", "0.25 | 0.24 | 17.1 | 0.75 | –", "0.45 | 0.652 | 23.3 | 0.69 | –", "0.65 | 1.145 | 25.5 | 0.56 | –", "0.73 | 1.349 | 25.6 | 0.49 | –", "0.9 | 1.781 | 24.9 | 0.33 | –", "1.4 | 2.888 | 18.2 | 0.0 | –", "2.2 | 3.687 | 3.78 | 0.0 | 0.22", "apart | 3.897 | – | 0.0 | 0.24"]}, "notes_on_the_results": {"doubts": ["From either of two starts, a single point for r²SCAN's value kept under half the moments of the state that it repeats, so it may be another magnetic state's.", "From either of two starts, a single point for PBEsol's value kept under half the moments of the state that it repeats, so it may be another magnetic state's.", "From either of two starts, a single point for r²SCAN+rVV10's value kept under half the moments of the state that it repeats, so it may be another magnetic state's.", "Even in the plane's own cell, the clean faces are a reconstruction that the search found, and which may need heat to form. Relaxed as they were cut, their work without spin is 0.48 J/m², or 14%, higher."]}, "run_times": ["r²SCAN relaxation of the crystal, in VASP (2 atoms): 70 s on 16 vCPUs (AMD EPYC).", "a search of cuts and their faces on the learned potential PET-MAD (18 atoms): 143 s on 16 vCPUs (AMD EPYC).", "r²SCAN relaxation of a slab, in VASP, 5 runs (18 atoms): 168 to 2,052 s each on 16 vCPUs (AMD EPYC).", "r²SCAN trial of moments, in VASP (18 atoms): 282 s on 16 vCPUs (AMD EPYC).", "r²SCAN relaxation of a slab, from a shake, in VASP (18 atoms): 363 s on 16 vCPUs (AMD EPYC).", "a search of faces in a wider cell on the learned potential PET-MAD (72 atoms): 863 s on 16 vCPUs (AMD EPYC).", "r²SCAN relaxation of a slab, in VASP, 10 runs (72 to 73 atoms): 643 to 5,754 s each on 32 vCPUs (AMD EPYC, Intel Xeon).", "r²SCAN trial of moments, in VASP, 5 runs (72 to 73 atoms): 2,137 to 5,232 s each on 32 vCPUs (AMD EPYC, Intel Xeon).", "r²SCAN relaxation of a slab, from a shake, in VASP, 2 runs (72 to 73 atoms): 2,056 to 8,069 s each on 32 vCPUs (AMD EPYC, Intel Xeon).", "a search of a guest's sites on the learned potential PET-MAD (72 atoms): 693 s on 16 vCPUs (Intel Xeon).", "r²SCAN single point of the closed cell, in VASP, 7 runs (72 to 73 atoms): 142 to 4,018 s each on 32 vCPUs (AMD EPYC, Intel Xeon).", "r²SCAN single point of a slab, in VASP, 8 runs (72 to 73 atoms): 518 to 9,755 s each on 32 vCPUs (AMD EPYC, Intel Xeon).", "r²SCAN single point of a partly opened cut, in VASP, 14 runs (72 to 73 atoms): 776 to 16,392 s each on 32 vCPUs (AMD EPYC, Intel Xeon).", "PBEsol relaxation of the crystal, in VASP (2 atoms): 32 s on 16 vCPUs (AMD EPYC).", "PBEsol single point of the closed cell, in VASP, 3 runs (72 to 73 atoms): 592 to 1,320 s each on 32 vCPUs (AMD EPYC, Intel Xeon).", "PBEsol single point of a slab, in VASP, 7 runs (72 to 73 atoms): 436 to 8,524 s each on 32 vCPUs (AMD EPYC, Intel Xeon).", "PBEsol single point of a partly opened cut, in VASP, 3 runs (72 to 73 atoms): 519 to 1,997 s each on 32 vCPUs (AMD EPYC).", "r²SCAN+rVV10 single point of the closed cell, in VASP, 3 runs (72 to 73 atoms): 490 to 3,537 s each on 32 vCPUs (AMD EPYC).", "r²SCAN+rVV10 single point of a slab, in VASP, 5 runs (72 to 73 atoms): 1,702 to 7,921 s each on 32 vCPUs (AMD EPYC, Intel Xeon).", "r²SCAN+rVV10 single point of a partly opened cut, in VASP, 2 runs (72 to 73 atoms): 1,199 to 2,044 s each on 32 vCPUs (AMD EPYC, Intel Xeon).", "HSE06 single point of the closed cell, in VASP, 4 runs (72 to 73 atoms): 1,083 to 2,805 s each on 32 vCPUs (AMD EPYC, Intel Xeon).", "HSE06 single point of a slab, in VASP, 4 runs (72 to 73 atoms): 1,965 to 7,077 s each on 32 vCPUs (AMD EPYC, Intel Xeon).", "a search of a guest's sites under the faces on the learned potential PET-MAD, 2 runs (72 atoms): 70 to 76 s each on 16 vCPUs (AMD EPYC).", "a search of a guest's sites in the crystal on the learned potential PET-MAD (72 atoms): 279 s on 16 vCPUs (AMD EPYC).", "r²SCAN relaxation of the crystal with its guest, in VASP, 7 runs (73 atoms): 803 to 4,569 s each on 32 vCPUs (AMD EPYC, Intel Xeon).", "r²SCAN relaxation of the crystal with its guest, from a shake, in VASP (73 atoms): 2,811 s on 32 vCPUs (AMD EPYC)."]}